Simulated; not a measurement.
{"series": "Diffusion of Co in place of Si, with one Si vacancy, along grain boundaries of TiSi2 (C54)", "what_changes": "the boundary", "about": "These values are gathered from the members' own records, and the series may have further members that aren't given here. A pair of members is compared in the methods that have both. The methods disagree on it if two put it in opposite orders, each by more than any stated margin, and it's otherwise too close to tell if one is within that margin. Signs are counted likewise. A percentage is null where the mean size is within the margin. Agreement between methods doesn't show that they're right.", "quantities": [{"quantity": "migration barrier in the easiest direction, in eV", "methods_and_checks": ["r²SCAN forms and saddles in the DFT code, from a learned potential's search, with the other methods as single points on those structures, scaled to their own lattices. They're at 0 K, with one defect in a small periodic cell. Each migration barrier counts from the lowest state in its own cell, so a boundary that binds the mover can have a higher one than the crystal and still carry more. A migration barrier leaves out the cost of forming the defect. Antisites weren't sought beside a guest, while one of the host's own defects stands for any small group that was found with that atom less or more. Too few measurements could be compared to pass or fail our migration barriers in conducting compounds. The mean error of r²SCAN was 1.56 eV for 3 loosely measured activation energies of guests in films of TiN (205% of their size, with all of ours too high). Such measurements disagree widely, and a film may have open gaps between its grains."], "members": [{"member": "(011) twin boundary", "r²SCAN": 1.05, "RPBE": 0.95}, {"member": "(131) twin boundary", "r²SCAN": 1.68, "RPBE": 1.63}, {"member": "(113) twin boundary", "note": "For Co in place of Si, with one Si vacancy, at the boundary: in this narrow cell it can travel through its periodic image, by a closed row of displaced atoms or by leaving a part of itself behind, which is no lone defect's route. Such forms, and the hops whose proposed paths do so, were set aside. For Co in place of Si, with one Si vacancy, at the boundary: in its lowest form the two sides have sheared by 0.4 Å, which one defect couldn't do to a wide boundary, so its energy depends on the cell's coverage.", "r²SCAN": 1.83, "RPBE": 1.74}], "agreement": {"margin": 0.05, "RPBE against r²SCAN": {"on_each_member's_sign": {"agree": 3, "disagree": 0}, "on_each_pair's_order": {"agree": 3, "disagree": 0}, "mean_difference": -0.08, "mean_absolute_difference_as_percent_of_the_mean_size": 5.3, "mean_absolute_difference_in_changes_between_members_as_percent_of_their_mean_size": 6.4}}}, {"quantity": "segregation energy of the lowest state, in eV (negative where it's bound)"}, {"quantity": "migration barrier in the easiest direction less the perfect crystal's, in eV"}, {"quantity": "activation energy of that mover's dilute flux in the easiest direction less the perfect crystal's, in eV (with the segregation energy counted)", "methods_and_checks": ["r²SCAN forms and saddles in the DFT code, from a learned potential's search, with the other methods as single points on those structures, scaled to their own lattices. They're at 0 K, with one defect in a small periodic cell. Each migration barrier counts from the lowest state in its own cell, so a boundary that binds the mover can have a higher one than the crystal and still carry more. A migration barrier leaves out the cost of forming the defect. Antisites weren't sought beside a guest, while one of the host's own defects stands for any small group that was found with that atom less or more. Too few measurements could be compared to pass or fail our migration barriers in conducting compounds. The mean error of r²SCAN was 1.56 eV for 3 loosely measured activation energies of guests in films of TiN (205% of their size, with all of ours too high). Such measurements disagree widely, and a film may have open gaps between its grains. The perfect crystal's energy, from which a segregation energy counts, is corrected to a cell of 384 sites, by r²SCAN's change there, in every method. "], "members": [{"member": "(011) twin boundary", "r²SCAN": -0.51, "RPBE": -0.51}, {"member": "(131) twin boundary", "r²SCAN": -1.18, "RPBE": -1.02}, {"member": "(113) twin boundary", "note": "For Co in place of Si, with one Si vacancy, at the boundary: in this narrow cell it can travel through its periodic image, by a closed row of displaced atoms or by leaving a part of itself behind, which is no lone defect's route. Such forms, and the hops whose proposed paths do so, were set aside. For Co in place of Si, with one Si vacancy, at the boundary: in its lowest form the two sides have sheared by 0.4 Å, which one defect couldn't do to a wide boundary, so its energy depends on the cell's coverage.", "r²SCAN": -2.79, "RPBE": -2.57}], "agreement": {"margin": 0.05, "RPBE against r²SCAN": {"on_each_member's_sign": {"agree": 3, "disagree": 0}, "on_each_pair's_order": {"agree": 3, "disagree": 0}, "mean_difference": 0.127, "mean_absolute_difference_as_percent_of_the_mean_size": 8.5, "mean_absolute_difference_in_changes_between_members_as_percent_of_their_mean_size": 9.6}}}]}